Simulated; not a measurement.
{"formula": "Cm2Cl5", "space_group": "C2/c", "property": "magnetic ordering temperature, exchange couplings and magnons", "method": {"name": "r²SCAN fit to collinear orders' energies, with a classical Monte Carlo", "program": "The DFT code and UppASD 6.0.2", "known_error": "Our tests had too few crystals with such spins to give its error."}, "notes": ["These values belong to the calculated collinear order, which may well not be the real one, and another order would have others.", "The couplings are from the energies of collinear orders, with the relaxed crystal held. 25 runs were made, in cells of up to 28 atoms. The k-meshes have 30 to 60 points.", "The Curie–Weiss temperature is much rougher than an ordering temperature, and can have the wrong sign where couplings compete.", "With the same couplings, quantum spins S would have mean-field and Curie–Weiss temperatures (S + 1)/S times as large as these classical ones.", "The remaining notes are on the crystal's structure and ground state.", "Nearly all the compounds of Cm from which the hull is built are copies of like elements' compounds, so a missing competing phase is likelier than usual.", "With spin–orbit coupling a gap in r²SCAN is usually too narrow, so it needn't be nearer the real one than the gap without.", "r²SCAN can choose the wrong magnetic order, or give one to a crystal that really has none."], "caution": "Some of these results are doubtful; see the notes after them.", "values": {"curie_temperature_K": null}, "structure": {"cell": {"a": 15.129, "b": 6.351, "c": 7.411, "beta": 97.95}, "sites": [["Cm", "8f", 0.1099, 0.2186, 0.0834], ["Cl", "4e", 0, 0.9177, 0.25], ["Cl", "8f", 0.0853, 0.3756, 0.4278], ["Cl", "8f", 0.2192, 0.0779, 0.8246]], "relaxed_in": "r²SCAN", "starting_structure": "a guess, made by putting other elements into another crystal's structure, with its cell estimated from like compounds, by learned potentials and a fit to DFT's volumes"}, "ground_state": {"method": "r²SCAN", "program": "dft", "energy_above_hull_meV_per_atom": 35, "magnetic_order": "ferromagnetic", "kind_of_order_is_decided_in_this_method": false}, "notes_on_the_results": {"notes": ["Because of the f moments of Cm, none of the figures below is given as a value.", "They are fitted to E = −Σ J e·e over pairs of unit vectors, so a positive J favours parallel spins. There are 16 couplings, out to 8.0 Å, which take in those of longer bonds. Of the couplings, 10 are too small to tell from none, and taken as none. The fit misses the energies by 0.74 meV per spin, where those energies span 29 meV per spin. With only 7 of the couplings it misses by 1.5, so the others may be standing in for something else, and the results are rough. The spins are Cm 6.5 μB, by the orders' net moments. Spin–orbit coupling is left out, and the functional describes the f moments of Cm badly, so what follows may be far from the truth.", "The chief couplings in meV, each with the first atom's number of such neighbours: Cm–Cm +23.8 (1 at 4.38 Å), −0.9 (2 at 4.63 Å), +1.9 (1 at 5.56 Å), −1.9 (1 at 7.00 Å), +1.6 (2 at 7.41 Å), +2.2 (1 at 7.51 Å).", "All of one atom's couplings add up to: Cm +27.4 meV.", "Cooled in UppASD, the model ends in a spiral or canted state, 1.9 meV per spin below this order. That gain is 12.0% of the cooled state's energy. In that state the Cm–Cm pairs at 5.56 Å that are parallel in this order have a mean cosine of +0.03, and the Cm–Cm pairs at 7.00 Å that are parallel in this order have a mean cosine of −1.00.", "In a classical Monte Carlo (UppASD) the cooled state orders at 37 K, against 121 K in mean field. That state isn't the collinear order that was calculated. The Curie–Weiss temperature is +106 K for these classical spins.", "The remaining notes are on the crystal's structure and ground state.", "The magnetic order is undecided, since the lowest states are too close to rank with confidence.", "The gap depends on the order: in r²SCAN and on the same k-points, another state, with opposed spins and no net moment, has a gap that is 0.07 eV wider.", "In r²SCAN, a gap as narrow as this crystal's is often half the real one, or less."]}, "run_times": {"this_property": ["r²SCAN single point, 25 runs (spin-polarised): from 21 s (14 atoms, 60 k-points) to 20 min (28 atoms, 30 k-points) on 16 vCPUs, summing to 1.9 h.", "UppASD, classical Heisenberg Monte Carlo temperature scan with the model's ground state (4 spins and 16 couplings per cell, supercells of some thousands of spins): 17 s on 16 vCPUs (Intel Xeon).", "Together these used 30 vCPU-hours."]}}